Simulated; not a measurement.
{"formula": "Ca4Bi2O9", "space_group": "P2_1/c", "property": "orbital make-up of the electronic states", "method": {"name": "r²SCAN, with Löwdin's projections of the states", "program": "our DFT code", "known_error": "In our tests on 61 crystals, our DFT code and VASP agreed within 0.05 eV on a centre and 1 point on a share nine times in ten, but another choice of orbitals often changes a share by 10 to 60% of itself, and typically moves a centre by 0.1 eV, or by 0.3 for an early metal's d and 0.7 for a metal's p."}, "notes": ["Our DFT code projects the states on free atoms' orbitals, made orthogonal by Löwdin's method, and our own script averages over energy, so counts and shares are approximate.", "A shell's centre is the mean energy of the middle 80% of its filled states, over all its element's atoms, and its marks are the means around their 10% and 90% points. Its count includes its share of the bonds, so a formally empty shell has one too.", "What a shell has below the lowest energy that is counted, as in the 2s bands of N, O and F, is left out, so its count can be short.", "Energies are from the valence-band top, and states are counted down to −12 eV, or −17 for Bi 6s. A shell may have gaps between its marks, so its centre is a mean and needn't be a level. Weight in a distant band can pull a mark far out, and the centre too.", "The shares of the highest filled and the lowest empty state are means over any states that are degenerate with them. Those within 0.3 eV can differ, since a flatter band nearby can outweigh that state.", "The rest of the states lies in shells that aren't named, such as most elements' outer s, or in no orbital, as between the atoms. Most metals' empty p shells aren't projected on, so their neighbours' counts and shares take in part of that weight.", "The empty d shell of Ca is projected on for the shares, and not for the counts.", "The d shell of Ca is wide enough to take in part of the neighbours' states, so its weight in the filled states can be too high.", "These states are calculated without spin–orbit coupling, which would split Bi 6p.", "The remaining notes are on the crystal's structure and ground state.", "The gap in r²SCAN is typically 20 to 30% too narrow, by our tests."], "structure": {"cell": {"a": 8.156, "b": 5.914, "c": 18.816, "beta": 115}, "sites": [["Ca", "4e", 0.0617, 0.0606, 0.8251], ["Ca", "4e", 0.1614, 0.5005, 0.1686], ["Ca", "4e", 0.2386, 0.5554, 0.0077], ["Ca", "4e", 0.4057, 0.057, 0.1671], ["Bi", "2a", 0, 0, 0], ["Bi", "2b", 0.5, 0, 0], ["Bi", "4e", 0.3323, 0.5073, 0.8366], ["O", "4e", 0.0989, 0.1992, 0.556], ["O", "4e", 0.1502, 0.0676, 0.3818], ["O", "4e", 0.1519, 0.6695, 0.6023], ["O", "4e", 0.1852, 0.1852, 0.2388], ["O", "4e", 0.2025, 0.7029, 0.2782], ["O", "4e", 0.2166, 0.5561, 0.4579], ["O", "4e", 0.465, 0.0535, 0.7008], ["O", "4e", 0.4865, 0.2059, 0.9041], ["O", "4e", 0.4837, 0.2104, 0.563]], "relaxed_in": "r²SCAN", "starting_structure": "a guess, made by putting other elements into another crystal's structure, and relaxing or resizing it with learned potentials"}, "values": {"filled_shells": {"Bi 6s": {"electrons_per_atom": 1.0, "centre_eV": -8.29, "lower_mark_eV": -10.1, "upper_mark_eV": -7.2}, "Bi 6p": {"electrons_per_atom": 1.1, "centre_eV": -3.52, "lower_mark_eV": -4.5, "upper_mark_eV": -2.4}, "O 2p": {"electrons_per_atom": 5.1, "centre_eV": -1.43, "lower_mark_eV": -3.8, "upper_mark_eV": -0.3}}, "shares_within_0.3_eV_of_the_valence_band_top_percent": {"O 2p": 95, "Ca 3d": 3, "the rest": 2}, "shares_within_0.3_eV_of_the_conduction_band_bottom_percent": {"O 2p": 60, "Bi 6s": 24, "Ca 3d": 3, "Bi 6p": 2, "the rest": 12}, "shares_of_the_highest_filled_state_percent": {"O 2p": 96, "Ca 3d": 3, "the rest": 1}, "shares_of_the_lowest_empty_state_percent": {"O 2p": 57, "Bi 6s": 21, "Bi 6p": 2, "Ca 3d": 1, "the rest": 20}}, "ground_state": {"method": "r²SCAN", "program": "our DFT code", "energy_above_hull_meV_per_atom": 0, "magnetic_order": "none"}, "run_times": {"this_property": ["Our DFT code, r²SCAN single point with density of states, 2 runs (60 atoms, 45 k-points, 280-point k-mesh for the density of states): 5.2 to 5.5 min each on 16 vCPUs (AMD EPYC).", "Of these, the runs added for the analysis of the shells (methods run: r²SCAN) used 83 vCPU-minutes.", "Of these, the runs added for the analysis of the band edges (methods run: r²SCAN) used 89 vCPU-minutes.", "A calculation may also rest on runs that weren't added for it."]}}